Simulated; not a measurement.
{"material": "P-4m2 InGaAs₂(100) [zincblende (110)] on R3m BaTiO₃(11-20)", "family": "junctions of semiconductors and insulators", "design": {"substrate": "BaTiO3 R3m", "film": "InGaAs2", "fit": 1}, "method": "One abrupt interface between two stoichiometric slabs in vacuum, at 0 K, with the film strained to the substrate. Indices are on the axes of each space group's standard setting. Each crystal was relaxed beforehand in r²SCAN+rVV10 in VASP. The learned potential PET-MAD ranked its faces and endings, and with D3 chose the arrangement, and but for magnetic metals and some other magnets set the film's thinning and inner displacements and each slab's far face, which DFT holds as they are. r²SCAN+rVV10 in our DFT code (PAW, 480 eV, dipole correction) relaxed up to 6 Å on each side of the interface, and the same atoms of each slab alone, for up to three pairs of endings. The values are those of the pair with the highest work of separation less the cost of its two cuts, which is the potential's less what the bare slabs gain in DFT. Band edges are those of the unstrained bulk crystals in HSE06, plus any spin–orbit shift from r²SCAN in VASP, lined up by the atoms' potentials in each slab's middle, and followed to the interface along any field there.", "check_against_measurements": {"summary": "The valence offsets were compared with published measurements on 103 pairs, whatever face was measured, and the conduction offsets on 40, many of them derived from measured gaps. They were 0.91 and 0.93 eV off (root mean square). Half of the valence offsets were within 0.38 eV, but 19 missed by over 1 eV, and the worst by 3.9 eV. Sorted afterwards, those with a face that is said to be made neutral by a partly filled plane, or with a warning of a field, did no better than predicting no change, and those with a gap of over 6 eV were about 1.2 eV off. The work and the dipole are unchecked. About a fifth of the library was added after this comparison: most of its magnets, ordered alloys and semimetals, every crystal of over 24 atoms, and those with Pr, Nd or a noble gas.", "properties": {"valence offset": {"bar": "missed, with a mean error in a change of 0.92 eV, against a bar of 0.35 and 1.76 for predicting no change", "least_change_taken_as_resolved": "0.95 eV"}, "conduction offset": {"bar": "missed, with a mean error in a change of 0.70 eV, against a bar of 0.35 and 1.42 for predicting no change", "least_change_taken_as_resolved": "0.95 eV"}}}, "warnings": ["Under this face, InGaAs₂'s ordered cell has planes with unlike shares of In and Ga, where a random alloy's are alike. So its bare levels and the values belong to this ordering and ending, and needn't be the alloy's.", "InGaAs₂ is a small ordered cell, which stands for a crystal whose mixed atoms are usually disordered. Its gap and band edges may differ from a random one's by a few tenths of an eV.", "Nothing tests how far the two crystals would react in time, or whether this interface could be grown. Other faces, endings or oxygen contents can give very different values."], "caution": "Some of these results are doubtful; see the notes after them.", "substrate": {"formula": "BaTiO3", "space_group": "R3m", "lattice_lengths_A": [5.654, 5.654, 6.944], "face": "(11-20)", "cells_in_the_ending": 1, "outer_planes_before_relaxing": "O, BaTiO at 1.4 Å, O₂ at 2.8 Å (the cut goes through a plane of O₂, and leaves it partly filled, with O)", "on_the_relaxed_bare_face": "each element's outermost atom lies at a depth of 0.0 Å for O, 1.0 Å for Ba and 1.2 Å for Ti", "hse06_gap_eV": 3.67, "r2scan_rvv10_gap_without_spin_orbit_coupling_eV": 2.6, "spin_orbit_coupling_included": true, "bare_ionisation_energy_eV": 7.02, "bare_electron_affinity_eV": 3.35}, "film": {"formula": "InGaAs2", "space_group": "P-4m2", "lattice_lengths_A": [4.129, 4.129, 5.929], "face": "(100)", "cells_in_the_ending": 1, "outer_planes_before_relaxing": "InAs, GaAs at 2.1 Å", "on_the_relaxed_bare_face": "each element's outermost atom lies at a depth of 0.0 Å for As, 0.6 Å for In and 2.3 Å for Ga", "note": "The lattice lengths are the unstrained crystal's, and the bare levels the strained film's.", "hse06_gap_eV": 0.56, "r2scan_rvv10_gap_without_spin_orbit_coupling_eV": 0.33, "spin_orbit_coupling_included": true, "bare_ionisation_energy_eV": 4.82, "bare_electron_affinity_eV": 4.26}, "fit": "1 cell of InGaAs₂(100) on 1 of BaTiO₃(11-20), with [010] along [1-10-1], in 22.7 Å² and 59 atoms; the film is strained by −3.1% and −4.5% in the plane and +3.0% along its normal", "values": {"valence_offset_eV": 3.45, "conduction_offset_eV": 0.34, "work_of_separation_J_per_m2": 1.09, "shortest_distance_across_A": 2.2, "interface_dipole_eV": 1.25, "alignment": "staggered (type II), with the lower conduction edge in BaTiO₃ and the higher valence edge in InGaAs₂"}, "standard_errors": {"valence_offset_eV": 0.2, "conduction_offset_eV": 0.2, "interface_dipole_eV": 0.2}, "definitions": {"valence_offset_eV": "The film's valence edge less the substrate's.", "conduction_offset_eV": "The film's conduction edge less the substrate's.", "work_of_separation_J_per_m2": "The energy to part the interface into two relaxed slabs, with the film still strained.", "shortest_distance_across_A": "The shortest distance between an atom of the substrate and one of the film.", "interface_dipole_eV": "How far joining raises the film's levels against the substrate's, from where a common vacuum level puts them.", "standard_errors": "Rough allowances for tied endings, a field in a slab, charge in r²SCAN's bands or a semimetal's gap on the k-mesh. They aren't statistical, and leave out the method's own error."}, "search": ["the learned potential PET-MAD, with D3's dispersion, relaxed 32 placings of 2 pairs of endings, and has a work of separation of 1.17 J/m² for this one", "BaTiO₃ ends, before relaxing and in one cell of its face, in O, BaTiO at 1.4 Å, O₂ at 2.8 Å (the cut goes through a plane of O₂, and leaves it partly filled, with O)", "InGaAs₂ ends, before relaxing and in one cell of its face, in InAs, GaAs at 2.1 Å", "InGaAs₂'s indices are on its ordered cell's axes, and its (100) is the (110) face of its parent zincblende"], "other_endings": ["in the same DFT with InGaAs₂ ending in GaAs, InAs at 2.1 Å, which ranks 0.06 J/m² behind: valence offset +3.50 eV, conduction offset +0.39 eV, dipole +1.59 eV and work of separation 1.03 J/m², with a bare ionisation energy of 5.11 eV for InGaAs₂ and Ga–O nearest across (its joined cell's furthest atom, of Ba, moved 0.24 Å; less sure, for a field in a slab and charge in r²SCAN's own bands)"], "bonding": "shortest distance across 2.20 Å (In–O, the film's atom first); contacts within 1.17 times their covalent radii and 0.7 Å of both atoms' shortest: In–O 4.4 per nm² at 2.20 Å, As–Ba 4.4 per nm² at 3.28 Å", "structure": {"cell_A": [[4.002, 0.0, 0.0], [0.015, 5.664, 0.0], [0.0, 0.0, 60.48]], "symbols": "O Ba Ti O O O Ba Ti O O O Ba Ti O O O Ba Ti O O O Ba Ti O O O Ba Ti O O O Ba Ti O O Ga As In As Ga As In As Ga As In As Ga As In As Ga As In As Ga As In As", "substrate_atoms": 35, "positions_from_the_learned_potential_A": [[1.98, 4.23, 7.74], [4.0, 5.64, 8.77], [2.0, 3.03, 8.99], [3.96, 2.67, 8.91], [1.97, 4.16, 10.4], [1.96, 1.24, 10.25], [4.01, 2.82, 11.77], [2.06, 0.08, 11.71], [3.94, 5.61, 11.71], [1.96, 1.34, 13.13], [1.97, 4.17, 13.17], [4.01, 5.66, 14.56], [2.05, 2.89, 14.56], [3.94, 2.77, 14.56], [1.97, 4.17, 15.96], [1.96, 1.34, 15.99], [4.01, 2.83, 17.39], [2.04, 0.05, 17.39], [3.95, 5.6, 17.39], [1.96, 1.34, 18.79], [1.97, 4.17, 18.82], [4.01, 5.66, 20.22], [2.05, 2.89, 20.22], [3.94, 2.77, 20.22], [1.97, 4.16, 21.62], [1.96, 1.33, 21.72], [0.01, 2.79, 23.0], [2.06, 0.03, 23.07], [3.93, 5.58, 23.08], [1.93, 1.19, 24.58], [1.96, 4.11, 24.42], [4.0, 5.52, 26.08], [2.06, 2.87, 25.71], [3.92, 2.63, 25.77], [1.93, 3.99, 27.16], [3.9, 0.0, 51.92], [1.91, 4.57, 52.74], [1.9, 3.28, 50.43], [3.9, 1.66, 50.18], [3.9, 0.37, 48.09], [1.91, 4.67, 48.18], [1.9, 3.24, 46.01], [3.9, 1.65, 46.01], [3.9, 0.4, 43.89], [1.91, 4.71, 43.89], [1.9, 3.24, 41.76], [3.9, 1.65, 41.76], [3.9, 0.4, 39.63], [1.91, 4.71, 39.63], [1.9, 3.24, 37.51], [3.9, 1.65, 37.51], [3.9, 0.4, 35.38], [1.91, 4.71, 35.38], [1.9, 3.26, 33.23], [3.9, 1.65, 33.29], [3.9, 0.45, 31.15], [1.91, 4.74, 31.12], [1.91, 3.09, 29.12], [3.91, 1.48, 28.98]], "relaxed_positions_A": [[1.98, 4.23, 7.74], [4.0, 5.64, 8.77], [2.0, 3.03, 8.99], [3.96, 2.67, 8.91], [1.97, 4.16, 10.4], [1.96, 1.24, 10.25], [4.01, 2.82, 11.77], [2.06, 0.08, 11.71], [3.94, 5.61, 11.71], [1.96, 1.34, 13.13], [1.97, 4.17, 13.17], [4.01, 5.66, 14.56], [2.05, 2.89, 14.56], [3.94, 2.77, 14.56], [1.97, 4.17, 15.96], [1.96, 1.34, 15.99], [4.01, 2.83, 17.39], [2.04, 0.05, 17.39], [3.95, 5.6, 17.39], [1.96, 1.34, 18.79], [1.97, 4.17, 18.82], [4.01, 5.66, 20.22], [2.05, 2.89, 20.22], [3.94, 2.77, 20.22], [1.97, 4.16, 21.6], [1.96, 1.34, 21.69], [0.01, 2.79, 23.0], [2.06, 0.04, 23.07], [3.93, 5.58, 23.06], [1.94, 1.2, 24.56], [1.97, 4.12, 24.4], [4.0, 5.54, 26.09], [2.06, 2.9, 25.72], [3.93, 2.66, 25.74], [1.94, 4.02, 27.14], [3.9, 0.01, 51.93], [1.91, 4.58, 52.75], [1.9, 3.28, 50.43], [3.9, 1.67, 50.18], [3.89, 0.38, 48.1], [1.91, 4.68, 48.19], [1.9, 3.25, 46.02], [3.9, 1.65, 46.02], [3.9, 0.4, 43.89], [1.91, 4.71, 43.89], [1.9, 3.25, 41.77], [3.9, 1.65, 41.77], [3.9, 0.4, 39.64], [1.91, 4.71, 39.64], [1.9, 3.25, 37.51], [3.9, 1.65, 37.52], [3.9, 0.4, 35.39], [1.91, 4.71, 35.39], [1.9, 3.25, 33.24], [3.9, 1.65, 33.28], [3.89, 0.46, 31.12], [1.91, 4.75, 31.13], [1.9, 3.1, 29.14], [3.9, 1.5, 28.93]], "largest_force_eV_per_A": 0.017}, "notes_on_the_results": {"warnings": ["BaTiO₃'s bare levels, and so the dipole, are those of its partly filled plane, and may be far from a real surface's. So may the line-up, where the crystals hardly bond.", "In r²SCAN's narrower gaps the two crystals' bands overlap, so charge that passes between them may make the offsets too small."]}, "run_times": ["structure search with the learned potential PET-MAD and D3 (59 atoms): 142 s on 16 vCPUs (Intel Xeon).", "r²SCAN+rVV10 potentials and edges of a bulk crystal in our DFT code, 2 runs (4 to 5 atoms): 6 to 8 s each on 16 vCPUs (AMD EPYC, Intel Xeon).", "HSE06 band edges of a bulk crystal in our DFT code, 2 runs (4 to 5 atoms): 6 to 7 s each on 16 vCPUs (AMD EPYC).", "r²SCAN+rVV10 relaxation of a slab in our DFT code, 5 runs (24 to 59 atoms): 51 to 209 s each on 16 vCPUs (AMD EPYC).", "r²SCAN+rVV10 single point of a slab in our DFT code, 5 runs (24 to 59 atoms): 21 to 84 s each on 16 vCPUs (AMD EPYC, Intel Xeon)."]}